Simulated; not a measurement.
{"formula": "GdSeAt", "space_group": "Pmmn", "property": "magnetic ordering temperature, exchange couplings and magnons", "method": {"name": "r²SCAN+rVV10 fit to collinear orders' energies, with a classical Monte Carlo", "program": "The DFT code and UppASD 6.0.2", "known_error": "Our tests had too few crystals with such spins to give its error."}, "notes": ["The couplings are from the energies of collinear orders, with the relaxed crystal held. 16 runs were made, in cells of up to 24 atoms. The k-meshes have 12 to 48 points.", "The Curie–Weiss temperature is much rougher than an ordering temperature, and can have the wrong sign where couplings compete.", "A coupling's neighbours are the number of such pairs that an atom of its first site has, on average.", "With the same couplings, quantum spins S would have mean-field and Curie–Weiss temperatures (S + 1)/S times as large as these classical ones.", "The model leaves out the spins' dipolar energy, which matters where they order at a few kelvin.", "The values leave out spin–orbit coupling.", "The remaining notes are on the crystal's structure and ground state.", "Nearly all the compounds of At from which the hull is built are copies of like elements' compounds, so a missing competing phase is likelier than usual.", "Spin–orbit coupling, left out unless a result names it, is strong in At. In our r²SCAN tests it raised four astatides' formation energies by 0.2 eV per At atom, lowered KAtF₄'s by as much, and narrowed the astatides' gaps by up to 0.9 eV.", "The gap in r²SCAN+rVV10 is typically 20 to 30% too narrow, by our tests.", "With spin–orbit coupling a gap in r²SCAN+rVV10 is usually too narrow, so it needn't be nearer the real one than the gap without.", "r²SCAN+rVV10 can choose the wrong magnetic order, or give one to a crystal that really has none."], "caution": "Some of these results are doubtful; see the notes after them.", "structure": {"origin_choice": 2, "cell": {"a": 4.317, "b": 5.673, "c": 9.204}, "sites": [["Gd", "2a", 0.25, 0.25, 0.1235], ["Se", "2b", 0.25, 0.75, 0.0845], ["At", "2b", 0.25, 0.75, 0.6271]], "relaxed_in": "r²SCAN+rVV10", "starting_structure": "a guess, made by putting other elements into another crystal's structure, with its cell estimated from like compounds, by learned potentials and a fit to DFT's volumes"}, "values": {"neel_temperature_K": 2.9, "mean_field_temperature_K": 9.0, "curie_weiss_temperature_K": -18, "model_keeps_the_order": true, "magnon_bandwidth_meV": 0.95, "fastest_magnon_speed_km_per_s": 0.62, "mean_spins_with_what_they_induce_μB": {"Gd": 7.0}, "chief_couplings": [{"pair": "Gd–Gd", "distance_Å": 4.23, "neighbours": 4, "spins": "half opposed", "J_meV": -0.49}, {"pair": "Gd–Gd", "distance_Å": 4.32, "neighbours": 2, "spins": "opposed", "J_meV": -0.27}, {"pair": "Gd–Gd", "distance_Å": 5.67, "neighbours": 2, "spins": "opposed", "J_meV": -0.96}, {"pair": "Gd–Gd", "distance_Å": 7.13, "neighbours": 4, "spins": "parallel", "J_meV": -0.03}]}, "ground_state": {"method": "r²SCAN+rVV10", "program": "dft", "energy_above_hull_meV_per_atom": 7, "magnetic_order": "antiferromagnetic"}, "notes_on_the_results": {"notes": ["They are fitted to E = −Σ J e·e over pairs of unit vectors, so a positive J favours parallel spins. There are 6 couplings, out to 7.8 Å, which take in those of longer bonds. Of the couplings, 2 are too small to tell from none, and taken as none. The fit misses the energies by 0.05 meV per spin, where those energies span 3.5 meV per spin. So large a misfit could hide weak couplings that matter, so the results are rough.", "All of one atom's couplings add up to: Gd +2.33 meV. In such a sum each counts as positive where it favours this order. In the model, parallel spins lie 3.4 meV per spin above this order, with the structure held.", "In the model this order is stable against every small turn, so no spiral, canting or other order lies lower.", "In one direction its order has next to no stiffness, since its layers or chains are hardly coupled or since couplings cancel, and a lone layer or chain of such spins never quite orders. So the Monte Carlo's figure is only an estimate: the temperature at which the order spreads across the finite sample that was simulated, or across one of its layers. Whether and where the real crystal orders would depend on its anisotropy and on quantum fluctuations, which are left out. Couplings that oppose this order cancel 32% of those that favour it. The Monte Carlo's figure is sensitive to errors in that share.", "The magnons are from linear spin-wave theory without anisotropy. The lowest branch's long waves travel at up to 0.37 km/s. Another branch, with little or no gap, reaches 0.62 km/s, by the same theory in our own scripts. The second is taken as the magnons' speed."]}, "run_times": {"this_property": ["r²SCAN+rVV10 single point, 6 runs (spin-polarised): from 35 s (12 atoms, 36 k-points) to 2.2 min (24 atoms, 12 k-points) on 16 vCPUs (Intel Xeon), summing to 9.6 min.", "r²SCAN+rVV10 single point, 10 runs (spin-polarised): from 75 s (6 atoms, 48 k-points) to 3.3 min (12 atoms, 36 k-points) on 4 vCPUs (Intel Xeon), summing to 23 min.", "UppASD, classical Heisenberg Monte Carlo temperature scan with the model's ground state and spin waves (4 spins and 24 couplings per cell, supercells of some thousands of spins): 38 s on 16 vCPUs (AMD EPYC).", "Together these used 4.3 vCPU-hours."]}}